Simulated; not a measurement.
{"formula": "Y4AlSi3", "space_group": "Pmm2", "property": "Bader charges", "method": {"name": "r²SCAN, with Bader's analysis of the density", "program": "our DFT code", "known_error": "In our tests on over 100 crystals, our DFT code's and VASP's mean charges of an element differed by 0.01 e in the median, and by about 0.3 e at most, in perchlorates, where our DFT code's match a calculation with all the electrons."}, "notes": ["Sites are numbered by element in the order of the structure's list, and are given only where an element's atoms differ by 0.05 e or more.", "A Bader charge is not an oxidation state: in a salt it's usually smaller, and in an alloy it also counts how the atoms share the space.", "Our own script averages the atoms' charges, and gives any maximum of the density on a bond between two like atoms of a non-metal or metalloid to those atoms.", "Electrons between the atoms, as in an electride, count as an atom's unless the density has a maximum there."], "values": {"mean_charges_e": {"Y": 1.51, "Al": -0.54, "Si": -1.83}, "charges_of_unlike_sites_e": {"Y1": 1.51, "Y2": 1.55, "Y3": 1.53, "Y4": 1.46, "Si1": -1.52, "Si2": -2.48, "Si3": -1.5}, "mean_basin_volumes_Å3": {"Y": 17.3, "Al": 23.9, "Si": 29.2}}, "structure": {"cell": {"a": 3.907, "b": 4.321, "c": 10.711}, "sites": [["Y", "1a", 0, 0, 0], ["Y", "1b", 0, 0.5, 0.4927], ["Y", "1c", 0.5, 0, 0.2754], ["Y", "1d", 0.5, 0.5, 0.7799], ["Al", "1a", 0, 0, 0.7076], ["Si", "1b", 0, 0.5, 0.213], ["Si", "1c", 0.5, 0, 0.5574], ["Si", "1d", 0.5, 0.5, 0.064]], "relaxed_in": "r²SCAN", "starting_structure": "a guess, made by putting other elements into a structure that a learned potential had relaxed, and scaling its cell"}, "ground_state": {"method": "r²SCAN", "program": "our DFT code", "energy_above_hull_meV_per_atom": 8, "magnetic_order": "none"}, "run_times": {"this_property": ["Our DFT code, r²SCAN single point with Bader charges (8 atoms, 528 k-points): 30 s on 4 vCPUs (AMD EPYC)."]}}